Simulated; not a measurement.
{"property": "wetting of a surface by a metal: the energies of its first pseudomorphic layers", "metal": "Cu", "substrate": "bare TaC(100)", "series": ["Whole layers on bare TaC(100), by the metal", "Whole layers of Cu, by the substrate"], "slab": "The slab was cut from the bulk crystal, with 8 atomic layers. The lowest 2 are held at the bulk's places. Its cell has 16 atoms. ", "method": "Plane-wave PAW DFT, with a dipole correction, a 15×15 k-mesh and 0.15 eV of Gaussian smearing, from which the energies are extrapolated to none. r²SCAN+rVV10 (cutoff 450 eV) chose the structures. PBEsol (420 eV), rev-vdW-DF2 (420 eV) and RPBE (420 eV) relaxed those again wherever they give a value, with no wider search. All are on r²SCAN+rVV10's lattice. In the DFT code each final energy had a search for lower electronic states with collinear spins, which doesn't try every magnetic order. There is no spin–orbit, zero-point or thermal term, and no vibrations were calculated. The free atom is in each method's lowest state, which needn't be the real atom's.", "search": "Each layer has one atom in the face's smallest cell. It was relaxed from several symmetric places on each of the lowest stacks so far. Each method then relaxed the best again from a shifted start with no symmetry, while the other places may be saddles. The face's smallest cell allows nothing with a longer period, such as a slightly denser or looser layer, a dislocation, a ripple, or an alloy or antiferromagnetic order within a layer, any of which could lie lower. The clean face is unreconstructed too, which favours wetting where the real one reconstructs.", "definitions": "A layer's energy is the best stack's with it less the best without it, for each atom, over the unstrained bulk metal. If the first is negative, a whole layer is lower than large islands on this bare surface, so the metal wets it in equilibrium. If it's positive, this pseudomorphic layer alone doesn't wet.", "known_errors": "This method missed our own mark against measurements. In r²SCAN+rVV10 the first layer's sign gave the observed growth in 29 of 35 pairs, and wrongly said 'wets' in 1 and 'does not wet' in 5, while guessing that metals alone are wetted gets 29. Most of the latter misses are cobalt's. Real growth needn't be in equilibrium, and no nitride or carbide was among those pairs. On twelve of their own faces, metals' layers, which should be zero, were within 0.04 eV of it (about 1% of their cohesive energies). The smallest cell can hold a layer that isn't stable. ", "layers'_energies_over_the_bulk_metal_eV": {"layer 1": {"r²SCAN+rVV10": 0.78, "PBEsol": 0.7, "rev-vdW-DF2": 0.61, "RPBE": 0.6}, "layer 2": {"r²SCAN+rVV10": -0.21, "PBEsol": -0.19, "rev-vdW-DF2": -0.2, "RPBE": -0.17}, "layer 3": {"r²SCAN+rVV10": 0.17, "PBEsol": 0.17, "rev-vdW-DF2": 0.11, "RPBE": 0.07}}, "agreement_on_the_sign": {"layer 1": "all 4 methods agree", "layer 2": "all 4 methods agree", "layer 3": "all 4 methods agree"}, "first_layer's_change_of_the_surface_energy_J_per_m2": {"r²SCAN+rVV10": 1.26, "PBEsol": 1.13, "rev-vdW-DF2": 0.99, "RPBE": 0.97}, "first_layer's_binding_against_free_atoms_eV": {"r²SCAN+rVV10": 3.36, "PBEsol": 3.38, "rev-vdW-DF2": 2.99, "RPBE": 2.44}, "free_atom's_unpaired_electrons": {"r²SCAN+rVV10": 1.0, "PBEsol": 1.0, "rev-vdW-DF2": 1.0, "RPBE": 1.0}, "bulk_metal_cohesive_energy_eV": {"r²SCAN+rVV10": 4.14, "PBEsol": 4.08, "rev-vdW-DF2": 3.6, "RPBE": 3.04}, "in_r²SCAN+rVV10": {"surface_cell_ang": [[2.62, -1.747], [1.747, 2.62]], "bulk_metal": "fcc, with a = 3.561 Å", "principal_strains_of_the_layers_percent": {"against its own fcc (100)": [25.1, 25.1], "against bcc (100) at the same volume per atom": [11.4, 11.4]}, "clean_slab": {"work_function_eV": 3.68}, "with 1 layer": {"neighbours_beneath_from_the_first_layer_up": ["1 C at 1.90 Å, and straight above C at a depth of 1.90 Å"], "top_layer's_other_places_over_this_one_eV": {"1 Ta at 2.59 Å, and straight above Ta at a depth of 2.59 Å": 0.96}, "bader_charges_from_the_first_layer_up_e": [0.02], "Hirshfeld_moments_from_the_first_layer_up_muB": [0.0], "top_layer's_d_band_centre_within_-10_to_8_eV_of_the_Fermi_level_eV": -2.66, "work_function_eV": 4.59, "atoms_ang": ["Ta 0.000 0.000 2.000", "C 2.184 0.437 2.000", "C 0.000 0.000 4.227", "Ta 2.184 0.437 4.227", "Ta 0.000 0.000 6.454", "C 2.184 0.437 6.454", "C 0.000 0.000 8.657", "Ta 2.184 0.437 8.709", "Ta 0.000 0.000 10.885", "C 2.184 0.437 10.920", "C 0.000 0.000 13.128", "Ta 2.184 0.437 13.115", "Ta 0.000 0.000 15.348", "C 2.184 0.437 15.376", "Ta 2.184 0.437 17.528", "C 0.000 0.000 17.554", "Cu 0.000 0.000 19.457"]}, "with 2 layers": {"neighbours_beneath_from_the_first_layer_up": ["1 C at 1.95 Å, and straight above C at a depth of 1.95 Å", "4 Cu at 2.43 Å, and straight above Ta at a depth of 2.91 Å"], "bader_charges_from_the_first_layer_up_e": [0.01, -0.08], "Hirshfeld_moments_from_the_first_layer_up_muB": [0.0, 0.0], "top_layer's_d_band_centre_within_-10_to_8_eV_of_the_Fermi_level_eV": -2.28, "work_function_eV": 4.3, "atoms_ang": ["Ta 0.000 0.000 2.000", "C 2.184 0.437 2.000", "C 0.000 0.000 4.227", "Ta 2.184 0.437 4.227", "Ta 0.000 0.000 6.447", "C 2.184 0.437 6.455", "C 0.000 0.000 8.654", "Ta 2.184 0.437 8.705", "Ta 0.000 0.000 10.885", "C 2.184 0.437 10.910", "C 0.000 0.000 13.128", "Ta 2.184 0.437 13.100", "Ta 0.000 0.000 15.354", "C 2.184 0.437 15.372", "Ta 2.184 0.437 17.541", "C 0.000 0.000 17.526", "Cu 0.000 0.000 19.480", "Cu 2.184 0.437 20.451"]}, "with 3 layers": {"neighbours_beneath_from_the_first_layer_up": ["1 C at 1.93 Å, and straight above C at a depth of 1.93 Å", "4 Cu at 2.53 Å, and straight above Ta at a depth of 3.11 Å", "1 Cu at 2.37 Å and 4 Cu at 2.51 Å, and straight above Cu at a depth of 2.37 Å"], "bader_charges_from_the_first_layer_up_e": [0.05, -0.06, -0.03], "Hirshfeld_moments_from_the_first_layer_up_muB": [0.0, 0.0, 0.0], "top_layer's_d_band_centre_within_-10_to_8_eV_of_the_Fermi_level_eV": -2.28, "work_function_eV": 4.31, "atoms_ang": ["Ta 0.000 0.000 2.000", "C 2.184 0.437 2.000", "C 0.000 0.000 4.227", "Ta 2.184 0.437 4.227", "Ta 0.000 0.000 6.441", "C 2.184 0.437 6.454", "C 0.000 0.000 8.651", "Ta 2.184 0.437 8.703", "Ta 0.000 0.000 10.891", "C 2.184 0.437 10.901", "C 0.000 0.000 13.125", "Ta 2.183 0.437 13.088", "Ta 0.000 0.000 15.336", "C 2.184 0.437 15.369", "Ta 2.183 0.437 17.544", "C 0.000 0.000 17.512", "Cu 0.000 0.000 19.440", "Cu 2.183 0.437 20.649", "Cu 4.367 0.874 21.805"]}}, "run_times": ["r²SCAN+rVV10 relaxation of a clean slab (16 atoms): 367 s on 16 vCPUs (Intel Xeon).", "r²SCAN+rVV10 relaxation of whole layers, with the search for lower states, in the DFT code, 5 runs (17 to 18 atoms): 347 to 1,757 s each on 8 vCPUs (AMD EPYC, Intel Xeon).", "r²SCAN+rVV10 relaxation of whole layers from a shifted start, with no symmetry, in the DFT code, 4 runs (17 to 18 atoms): 106 to 269 s each on 8 vCPUs (AMD EPYC, Intel Xeon).", "PBEsol relaxation of a clean slab (16 atoms): 26 s on 16 vCPUs (Intel Xeon).", "PBEsol relaxation of whole layers, with the search for lower states, in the DFT code, 3 runs (17 to 19 atoms): 64 to 348 s each on 16 vCPUs (AMD EPYC, Intel Xeon).", "PBEsol relaxation of whole layers from a shifted start, with no symmetry, in the DFT code, 3 runs (17 to 19 atoms): 53 to 102 s each on 16 vCPUs (AMD EPYC).", "rev-vdW-DF2 relaxation of a clean slab (16 atoms): 38 s on 16 vCPUs (Intel Xeon).", "rev-vdW-DF2 relaxation of whole layers, with the search for lower states, in the DFT code, 3 runs (17 to 19 atoms): 116 to 284 s each on 16 vCPUs (AMD EPYC, Intel Xeon).", "rev-vdW-DF2 relaxation of whole layers from a shifted start, with no symmetry, in the DFT code, 3 runs (17 to 19 atoms): 53 to 138 s each on 16 vCPUs (AMD EPYC, Intel Xeon).", "RPBE relaxation of a clean slab (16 atoms): 18 s on 16 vCPUs (AMD EPYC).", "RPBE relaxation of whole layers, with the search for lower states, in the DFT code, 3 runs (17 to 19 atoms): 162 to 215 s each on 16 vCPUs (AMD EPYC, Intel Xeon).", "RPBE relaxation of whole layers from a shifted start, with no symmetry, in the DFT code, 3 runs (17 to 19 atoms): 57 to 152 s each on 16 vCPUs (AMD EPYC, Intel Xeon).", "r²SCAN+rVV10 relaxation of whole layers, with the search for lower states, in the DFT code, 2 runs (19 atoms): 322 to 385 s each on 16 vCPUs (AMD EPYC).", "r²SCAN+rVV10 relaxation of whole layers from a shifted start, with no symmetry, in the DFT code, 3 runs (19 atoms): 83 to 323 s each on 16 vCPUs (AMD EPYC, Intel Xeon).", "r²SCAN+rVV10 single point of a clean slab, with the search for lower states, in the DFT code (16 atoms): 154 s on 16 vCPUs (AMD EPYC).", "r²SCAN+rVV10 states of a free atom in the DFT code (1 atoms): 31 s on 8 vCPUs (AMD EPYC).", "r²SCAN+rVV10 relaxation of a bulk metal in the DFT code (1 atoms): 8 s on 8 vCPUs (AMD EPYC).", "PBEsol single point of a clean slab, with the search for lower states, in the DFT code (16 atoms): 288 s on 16 vCPUs (Intel Xeon).", "PBEsol states of a free atom in the DFT code (1 atoms): 11 s on 8 vCPUs (AMD EPYC).", "PBEsol relaxation of a bulk metal in the DFT code (1 atoms): 7 s on 8 vCPUs (AMD EPYC).", "rev-vdW-DF2 single point of a clean slab, with the search for lower states, in the DFT code (16 atoms): 115 s on 16 vCPUs (AMD EPYC).", "rev-vdW-DF2 states of a free atom in the DFT code (1 atoms): 23 s on 8 vCPUs (AMD EPYC).", "rev-vdW-DF2 relaxation of a bulk metal in the DFT code (1 atoms): 8 s on 8 vCPUs (AMD EPYC).", "RPBE single point of a clean slab, with the search for lower states, in the DFT code (16 atoms): 131 s on 16 vCPUs (AMD EPYC).", "RPBE states of a free atom in the DFT code (1 atoms): 11 s on 8 vCPUs (AMD EPYC).", "RPBE relaxation of a bulk metal in the DFT code (1 atoms): 6 s on 8 vCPUs (AMD EPYC)."]}